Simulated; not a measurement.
{"material": "Pm-3m TiTc(110) on Fd-3m Si(110)", "family": "metals on semiconductors and insulators", "design": {"substrate": "Si", "film": "TiTc", "fit": 1}, "method": "One abrupt interface between two stoichiometric slabs in vacuum, at 0 K, with the film strained to the substrate. Indices are on the axes of each space group's standard setting. Each crystal was relaxed beforehand in r²SCAN+rVV10 in VASP. The learned potential PET-MAD ranked its faces and endings, and with D3 chose the arrangement, and but for magnetic metals and some other magnets set the film's thinning and inner displacements and each slab's far face, which DFT holds as they are. r²SCAN+rVV10 in our DFT code (PAW, 480 eV, dipole correction) relaxed up to 6 Å on each side of the interface, and the same atoms of each slab alone, for up to three pairs of endings. The values are those of the pair with the highest work of separation less the cost of its two cuts, which is the potential's less what the bare slabs gain in DFT. Band edges are those of the unstrained bulk crystals in HSE06, plus any spin–orbit shift from r²SCAN in VASP, lined up by the atoms' potentials in each slab's middle, and followed to the interface along any field there.", "check_against_measurements": {"summary": "The barriers were compared with published measurements on 249 pairs, whatever face was measured and with a pair's two barriers related by its measured gap, and were 0.45 eV off for electrons and 0.53 for holes (root mean square), with the largest misses on wide gaps. Their differences between two substrates under one metal beat predicting none, though for electrons only narrowly without the gaps of over 5 eV, but those between two metals on one substrate didn't: they were 0.44 eV off against 0.38, though 70% of those measured at 0.2 eV or more had the right sign. The works were compared with those of 62 pairs, mostly from liquid drops on ceramics or glass and then raised by 28% (the median by which the solid metals' calculated surface energies exceed their liquids' measured surface tensions), and were 0.76 J/m² too high on average, most of all on nitrides, SiC and diamond, and their differences were worse than predicting none (1.04 against 0.54 J/m²). The dipole is unchecked. Where two metals' barriers were calculated to differ by 0.65 eV or more, the measured difference was typically a third of that, so a ranking of metals is the calculation's, and may not hold in real contacts. The 25 electron barriers that were calculated at 0.6 eV or less, with 1.5 eV or more for holes, were 0.5 eV too low on average. About a fifth of the library was added after this comparison: most of its magnets, ordered alloys and semimetals, every crystal of over 24 atoms, and those with Pr, Nd or a noble gas. Eleven electron barriers with those metals, seven of them Cr's, were then 0.77 eV off, or 0.43 without Cr on BN, which was 2.2 eV too low. Three more were stopped unfinished.", "properties": {"electron barrier": {"bar": "missed, with an error in a change of substrate of 0.63 eV, against a bar of 0.40 and 1.31 for predicting no change", "least_change_taken_as_resolved": "0.65 eV"}, "hole barrier": {"bar": "missed, with an error in a change of substrate of 0.80 eV, against a bar of 0.40 and 1.71 for predicting no change", "least_change_taken_as_resolved": "0.8 eV"}}, "failed": {"a barrier's change between two metals on one substrate": "an error of 0.44 eV, against a bar of 0.40 and 0.38 for predicting no change", "work of separation": "an error in a change of 1.04 J/m², against a bar of 0.45 and 0.54 for predicting no change"}}, "known_limit": "Against measurements of liquid metals on crystals with a gap, this method's works of separation did worse than predicting no change. They are those of ideal, clean faces, and can be many times the measured ones, above all on diamond, SiC and nitrides. Our DFT code often warns that a k-mesh, which is shifted off Γ, lacks the crystal's symmetry. For 107 bulk crystals with that warning, the HSE06 gaps were within 0.1 eV of VASP's. Its effect on the slabs is untested.", "warnings": ["Nothing tests how far the two crystals would react in time, or whether this interface could be grown. Other faces, endings or oxygen contents can give very different values."], "caution": "Some of these results are doubtful; see the notes after them.", "substrate": {"formula": "Si", "space_group": "Fd-3m", "lattice_lengths_A": [5.431, 5.431, 5.431], "face": "(110)", "cells_in_the_ending": 1, "outer_planes_before_relaxing": "Si₂, Si₂ at 1.9 Å", "hse06_gap_eV": 1.12, "r2scan_rvv10_gap_without_spin_orbit_coupling_eV": 0.72, "spin_orbit_coupling_included": false, "bare_ionisation_energy_eV": 5.53, "bare_electron_affinity_eV": 4.41}, "film": {"formula": "TiTc", "space_group": "Pm-3m", "lattice_lengths_A": [3.088, 3.088, 3.088], "face": "(110)", "cells_in_the_ending": 1, "outer_planes_before_relaxing": "TiTc, TiTc at 2.2 Å", "on_the_relaxed_bare_face": "each element's outermost atom lies at a depth of 0.0 Å for Tc and 0.1 Å for Ti", "note": "The lattice lengths are the unstrained crystal's, and the bare levels the strained film's.", "bare_work_function_eV": 4.59}, "fit": "3 cells of TiTc(110) on 2 of Si(110), with [1-11] along [001], in 41.7 Å² and 88 atoms; the film is strained by +1.5% and +1.5% in the plane and −1.6% along its normal", "values": {"electron_barrier_eV": 0.55, "hole_barrier_eV": 0.56, "work_of_separation_J_per_m2": 4.35, "shortest_distance_across_A": 2.32, "interface_dipole_eV": -0.38}, "standard_errors": {}, "definitions": {"electron_barrier_eV": "The substrate's conduction edge less the Fermi level.", "hole_barrier_eV": "The Fermi level less the substrate's valence edge.", "work_of_separation_J_per_m2": "The energy to part the interface into two relaxed slabs, with the film still strained.", "shortest_distance_across_A": "The shortest distance between an atom of the substrate and one of the film.", "interface_dipole_eV": "How far joining raises the film's levels against the substrate's, from where a common vacuum level puts them."}, "search": ["the learned potential PET-MAD, with D3's dispersion, relaxed 32 placings, and has a work of separation of 4.55 J/m² for this one", "Si ends, before relaxing and in one cell of its face, in Si₂, Si₂ at 1.9 Å", "TiTc ends, before relaxing and in one cell of its face, in TiTc, TiTc at 2.2 Å", "the far face of Si, away from the interface, is capped with hydrogen, which the count of atoms includes"], "other_endings": [], "bonding": "shortest distance across 2.32 Å (Tc–Si, the film's atom first); contacts within 1.17 times their covalent radii and 0.7 Å of both atoms' shortest: Tc–Si 19.2 per nm² at 2.32–2.85 Å, Ti–Si 14.4 per nm² at 2.57–2.99 Å", "structure": {"cell_A": [[0.0, 5.431, 0.0], [-7.681, 0.0, 0.0], [0.0, 0.0, 48.0]], "symbols": "Si Si Si Si Si Si Si Si Si Si Si Si Si Si Si Si Si Si Si Si Si Si Si Si H H Si Si Si Si Si Si Si Si Si Si Si Si Si Si Si Si Si Si Si Si Si Si Si Si H H Ti Tc Ti Tc Ti Tc Ti Tc Ti Tc Ti Tc Ti Tc Ti Tc Ti Tc Ti Tc Ti Tc Ti Tc Ti Tc Ti Tc Ti Tc Ti Tc Ti Tc Ti Tc", "substrate_atoms": 52, "positions_from_the_learned_potential_A": [[-3.83, 1.35, 7.77], [-1.91, 0.02, 7.77], [-1.91, 4.08, 9.67], [-3.83, 2.72, 9.67], [-3.84, 1.36, 11.58], [-1.92, 0.0, 11.59], [-1.92, 4.07, 13.5], [-3.84, 2.72, 13.5], [-3.84, 1.36, 15.42], [-1.92, 0.0, 15.42], [-1.92, 4.07, 17.34], [-3.84, 2.72, 17.34], [-3.84, 1.36, 19.26], [-1.92, 0.0, 19.26], [-1.92, 4.07, 21.18], [-3.84, 2.72, 21.18], [-3.84, 1.36, 23.1], [-1.92, 0.0, 23.1], [-1.97, 4.06, 25.0], [-3.83, 2.67, 25.03], [-3.76, 1.42, 27.04], [-1.89, 5.29, 26.99], [-0.85, 4.15, 28.89], [-3.58, 2.91, 28.94], [-3.83, 2.22, 6.56], [-1.91, 4.58, 6.56], [-7.67, 1.35, 7.77], [-5.75, 0.02, 7.77], [-5.75, 4.08, 9.67], [-7.67, 2.72, 9.67], [-7.68, 1.36, 11.58], [-5.76, 0.0, 11.59], [-5.76, 4.07, 13.5], [0.0, 2.72, 13.5], [0.0, 1.36, 15.42], [-5.76, 0.0, 15.42], [-5.76, 4.07, 17.34], [0.0, 2.72, 17.34], [0.0, 1.36, 19.26], [-5.76, 0.0, 19.26], [-5.76, 4.07, 21.18], [-7.68, 2.72, 21.18], [-7.68, 1.36, 23.1], [-5.76, 0.0, 23.1], [-5.72, 4.06, 25.02], [-0.03, 2.78, 24.97], [-0.06, 1.29, 26.73], [-5.74, 0.12, 26.83], [-6.02, 4.77, 28.99], [-0.55, 1.68, 28.96], [-7.67, 2.22, 6.56], [-5.75, 4.58, 6.56], [-0.84, 1.38, 41.38], [-3.4, 0.48, 41.44], [-2.13, 5.01, 39.34], [-2.13, 2.29, 39.35], [-0.85, 1.38, 37.21], [-3.41, 0.48, 37.21], [-2.13, 5.01, 35.07], [-2.13, 2.29, 35.07], [-0.85, 1.39, 32.97], [-3.4, 0.5, 32.88], [-2.2, 5.08, 30.84], [-2.06, 2.38, 30.68], [-3.4, 3.19, 41.38], [-5.96, 2.29, 41.44], [-4.69, 1.38, 39.34], [-4.69, 4.1, 39.35], [-3.41, 3.2, 37.21], [-5.97, 2.29, 37.21], [-4.69, 1.39, 35.07], [-4.69, 4.1, 35.07], [-3.4, 3.2, 32.94], [-5.96, 2.26, 32.92], [-4.72, 1.3, 30.83], [-4.67, 4.04, 30.75], [-5.96, 5.0, 41.38], [-0.84, 4.1, 41.44], [-7.25, 3.2, 39.34], [-7.25, 0.48, 39.35], [-5.97, 5.01, 37.21], [-0.85, 4.1, 37.21], [-7.25, 3.19, 35.08], [-7.25, 0.48, 35.08], [-5.96, 4.99, 32.98], [-0.85, 4.11, 32.92], [-7.17, 3.18, 30.91], [-7.29, 0.44, 30.73]], "relaxed_positions_A": [[-3.83, 1.35, 7.77], [-1.91, 0.02, 7.77], [-1.91, 4.08, 9.67], [-3.83, 2.72, 9.67], [-3.84, 1.36, 11.58], [-1.92, 0.0, 11.59], [-1.92, 4.07, 13.5], [-3.84, 2.72, 13.5], [-3.84, 1.36, 15.42], [-1.92, 0.0, 15.42], [-1.92, 4.07, 17.34], [-3.84, 2.72, 17.34], [-3.84, 1.36, 19.26], [-1.92, 0.0, 19.26], [-1.92, 4.07, 21.18], [-3.84, 2.72, 21.18], [-3.84, 1.36, 23.1], [-1.92, 0.0, 23.1], [-1.97, 4.07, 25.01], [-3.82, 2.66, 25.04], [-3.75, 1.44, 27.07], [-1.88, 5.29, 27.0], [-0.81, 4.18, 28.93], [-3.6, 2.93, 28.96], [-3.83, 2.22, 6.56], [-1.91, 4.58, 6.56], [-7.67, 1.35, 7.77], [-5.75, 0.02, 7.77], [-5.75, 4.08, 9.67], [-7.67, 2.72, 9.67], [-7.68, 1.36, 11.58], [-5.76, 0.0, 11.59], [-5.76, 4.07, 13.5], [0.0, 2.72, 13.5], [0.0, 1.36, 15.42], [-5.76, 0.0, 15.42], [-5.76, 4.07, 17.34], [0.0, 2.72, 17.34], [0.0, 1.36, 19.26], [-5.76, 0.0, 19.26], [-5.76, 4.07, 21.18], [-7.68, 2.72, 21.18], [-7.68, 1.36, 23.1], [-5.76, 0.0, 23.1], [-5.72, 4.07, 25.03], [-0.02, 2.79, 24.98], [-0.06, 1.31, 26.76], [-5.73, 0.13, 26.87], [-6.01, 4.77, 29.01], [-0.51, 1.75, 28.99], [-7.67, 2.22, 6.56], [-5.75, 4.58, 6.56], [-0.83, 1.38, 41.41], [-3.39, 0.48, 41.47], [-2.12, 5.0, 39.37], [-2.12, 2.28, 39.38], [-0.84, 1.38, 37.23], [-3.4, 0.47, 37.24], [-2.12, 5.0, 35.1], [-2.12, 2.29, 35.1], [-0.85, 1.39, 33.0], [-3.41, 0.48, 32.92], [-2.22, 5.11, 30.87], [-2.09, 2.37, 30.72], [-3.39, 3.19, 41.41], [-5.95, 2.29, 41.47], [-4.68, 1.38, 39.37], [-4.68, 4.09, 39.38], [-3.4, 3.19, 37.23], [-5.96, 2.28, 37.24], [-4.68, 1.38, 35.11], [-4.68, 4.1, 35.1], [-3.4, 3.19, 32.99], [-5.96, 2.27, 32.94], [-4.75, 1.33, 30.86], [-4.68, 4.04, 30.77], [-5.95, 5.0, 41.41], [-0.83, 4.1, 41.47], [-7.24, 3.19, 39.37], [-7.24, 0.47, 39.38], [-5.96, 5.0, 37.23], [-0.84, 4.09, 37.24], [-7.25, 3.19, 35.11], [-7.25, 0.48, 35.11], [-5.96, 4.99, 33.02], [-0.85, 4.11, 32.93], [-7.17, 3.18, 30.95], [-7.28, 0.45, 30.75]], "largest_force_eV_per_A": 0.039}, "notes_on_the_results": {"warnings": ["Alone, the slab of Si has states deep in its gap, as a face that isn't fully reconstructed does. Its bare levels, the dipole and the work may therefore be far from a real surface's, and so may the line-up where the crystals hardly bond."]}, "run_times": ["structure search with the learned potential PET-MAD and D3 (88 atoms): 222 s on 16 vCPUs (AMD EPYC).", "r²SCAN+rVV10 potentials and edges of a bulk crystal in our DFT code (2 atoms): 5 s on 16 vCPUs (Intel Xeon).", "HSE06 band edges of a bulk crystal in our DFT code (2 atoms): 6 s on 16 vCPUs (Intel Xeon).", "r²SCAN+rVV10 relaxation of a slab in our DFT code, 3 runs (36 to 88 atoms): 42 to 163 s each on 16 vCPUs (AMD EPYC, Intel Xeon).", "r²SCAN+rVV10 single point of a slab in our DFT code, 3 runs (36 to 88 atoms): 21 to 247 s each on 16 vCPUs (AMD EPYC, Intel Xeon)."]}